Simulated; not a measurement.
{"formula": "Fr2PdI2Cl4", "space_group": "I4/mmm", "property": "Bader charges", "method": {"name": "r²SCAN+rVV10, with Bader's analysis of the density", "program": "our DFT code", "known_error": "In our tests on over 100 crystals, our DFT code's and VASP's mean charges of an element differed by 0.01 e in the median, and by about 0.3 e at most, in perchlorates, where our DFT code's match a calculation with all the electrons."}, "notes": ["A Bader charge is not an oxidation state: in a salt it's usually smaller, and in an alloy it also counts how the atoms share the space.", "Our own script averages the atoms' charges, and gives any maximum of the density on a bond between two like atoms of a non-metal or metalloid to those atoms.", "The values leave out spin–orbit coupling.", "The remaining notes are on the crystal's structure and ground state.", "Nearly all the compounds of Fr from which the hull is built are copies of like elements' compounds, so a missing competing phase is likelier than usual.", "With spin–orbit coupling a gap in r²SCAN+rVV10 is usually too narrow, so it needn't be nearer the real one than the gap without."], "caution": "The crystal's structure or ground state is in some doubt; see the notes after the results.", "structure": {"cell": {"a": 8.172, "c": 8.862}, "sites": [["Fr", "4d", 0, 0.5, 0.25], ["Pd", "2a", 0, 0, 0], ["I", "4e", 0, 0, 0.3401], ["Cl", "8h", 0.2004, 0.2004, 0]], "relaxed_in": "r²SCAN+rVV10", "starting_structure": "a guess, made by putting other elements into another crystal's structure, with its cell estimated from like compounds, by learned potentials and a fit to DFT's volumes"}, "values": {"mean_charges_e": {"Fr": 0.87, "Pd": 0.69, "I": -0.09, "Cl": -0.56}, "mean_basin_volumes_Å3": {"Fr": 41.0, "Pd": 15.5, "I": 40.6, "Cl": 29.3}}, "ground_state": {"method": "r²SCAN+rVV10", "program": "our DFT code", "energy_above_hull_meV_per_atom": 0, "magnetic_order": "none"}, "notes_on_the_results": {"notes": ["The remaining notes are on the crystal's structure and ground state.", "In our tests on compounds of Rh, Ir, Pd, Pt or Au with oxygen or a halogen, so narrow a gap in r²SCAN+rVV10 was typically 45 to 65% narrower than HSE06's, which may itself be too wide."]}, "run_times": {"this_property": ["Our DFT code, r²SCAN+rVV10 single point with Bader charges (9 atoms, 5×5×5 k-mesh): 18 s on 4 vCPUs (AMD EPYC)."]}}